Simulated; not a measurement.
{"film": "amorphous Ga–Zn oxide (Ga:Zn = 5:1)", "defect": "an added O₂ molecule", "series": "O₂ molecules in amorphous Ga–Zn oxide (Ga:Zn = 5:1), from site to site", "method": "Plane-wave PAW DFT in our DFT code, at the one k-point (¼, ¼, ¼) and at the film's own fixed lattice. r²SCAN found the structures, with the middle of a smooth cutoff at 330 eV in the searches and then at 540 eV. HSE06, DD-PBE0 and HISS are single points at those structures, at 510 eV. DD-PBE0 has 1/ε∞ = 0.309 of exact exchange, by the film's calculated ε∞, and HISS is a double range-separated hybrid. An even number of electrons was relaxed without spin, and then tested for a lower magnetic state in r²SCAN, but not in the hybrids. \"HSE06, relaxed\" is no single point, but has each structure converged again in HSE06. At each charge DFT relaxed starting structures about the site. Where a first round of those gave a form of the wanted sort, with an even number of electrons, a learned potential proposed more. The lowest form of that sort was taken, which needn't be the lowest in the cell. Where hops were searched, it then settled, step by step, into any lower minimum that it reaches with its charge kept, either over less than 0.2 eV or, if that minimum is no hop away, by a way no higher than its lowest hop. The film wasn't annealed about it. The two added O stay bonded: as a molecule at 0, a superoxide at −1 and a peroxide at −2. Unlike other even forms, the molecule was relaxed with spin, as a triplet, and has to keep at least 1.4 of its spin of 2 on its own atoms. Two separate added O may lie lower, and so may the charge −4, as two oxide ions. The first starts lay within about 3.5 Å of the chosen O, and were followed wherever they relaxed to. No dispersion correction was added, which would lower a molecule's energy in the film. Its turning and rattling are treated as harmonic vibrations, which is crude in a wide void. A hop moves the defect by over 1.5 Å, or changes which anions are bonded to each other. It keeps its charge all the way, and in r²SCAN has a barrier back of at least 0.15 eV. Ways on which the charge leaves for a band weren't aimed at, and don't count. A hop may only cross the void that it's in, and leaving that can take several times as much, so the lowest doesn't show how mobile it is. It starts beside its cell's widest void, so the barriers to leaving that are probably higher than those between narrower places. Only the triplet's moves to other voids were aimed at, and at most sites only to those in which the molecule has at least 1.6 of its spin. That shuts out narrow voids, and any where it shares its spin with the film's O. A way counts if it keeps 1.4 at every minimum, though it may have less at a saddle. Splitting, or bonding to the film's O as a singlet, may be easier. A hop's barrier is r²SCAN's highest saddle over the start, with no zero-point energy or correction for images. Where it has several, those within 0.1 eV of that one were tested too, and some lower ones, as where its prefactor is large. Its rate adds the waiting time over any of them that lengthens the wait by a quarter or more in some method. An untested one may still be the slowest. A rate is along that one way, and counts no time in any minimum but the start. A hop's end may fall further. A single hop may be undone, so these aren't the activation energies of diffusion. Climbing-image nudged elastic bands (NEBs) ran towards the likeliest neighbouring minima. A saddle was sought at each hump, and any that converged was relaxed down both sides, until saddles, or NEBs with no hump, joined the two ends, or a few rounds had run. The lowest hops found are given, with each sort of end in turn. Rates are from harmonic transition-state theory with quantum modes and no thermal expansion, times Skodje and Truhlar's tunnelling factor for a parabolic barrier. A prefactor is one saddle's rate divided by exp(−barrier/kT), so it includes the zero-point energy, which the barrier leaves out. Every method's rate has r²SCAN's prefactor, in which any other mode within 15 cm⁻¹ of zero counts as 15. The modes are the whole cell's, at the lower cutoff. Structures and charges are r²SCAN's. A way that was still unjoined after a few rounds of NEBs was dropped, unless those put it under every joined hop, in which case more were run. In, Ga and Zn count as bonded to O, F or N within 2.65, 2.35 and 2.5 Å, and to Cl within 0.35 more. Two anions are bonded within 2.1 Å, or 2.3 with Cl. A metal's count of O leaves out an added O₂. Its bond to O is broken or made if it passes that length by 0.15 Å on both sides.", "film's_making": "The film is modelled by 8 cubic, periodic and stoichiometric cells of 174 atoms, with no surface and no hydrogen of their own. A learned potential cooled each from a melt, at 10 K/ps from 1,900 to 700 K, at no pressure. r²SCAN relaxed the cells to zero pressure, though a cube keeps a shear stress of about 1 GPa, and aged them: it put a vacancy (neutral, and +2) or a proton at each O, or a hydride beside each metal atom, relaxed, undid that and relaxed again, and kept any form that was over 0.04 eV lower with no O–O or metal–metal bond. A wider search can still find lower ones. A sputtered or ALD film isn't made so, and its structure may differ.", "known_errors": "At 14 sites of seven such defects in two compositions, r²SCAN's search was repeated with about twice the starts and paths. Two, of F and Cl in an O's place, found lower starts and hadn't ended. Of the others' 14 lowest barriers, eight stayed within 0.05 eV, and six fell, by 3 to 23%, so a lower hop is often missed. Converged again in cells four times as large, in r²SCAN at the lower cutoff, 13 barriers moved by 0.06 eV (root mean square; 4% of their mean), and one of them by about 20%. Another, which moves 26 atoms, didn't converge there. At the same structures, 94 r²SCAN barriers, none of them O₂'s, differed in VASP by 0.05 eV (root mean square; 4% of their mean), and the oxide ion's by 9%. Against the RPA at the same structures, 131 barriers of F, Cl, N₂ and the oxide ion differed by 8% in r²SCAN, 4% in HSE06, 5% in DD-PBE0 and 14% in HISS (root mean squares, over their mean of 1.3 eV). These defects' prefactors weren't tested, and nor was the harmonic approximation.", "lab_check": "We know of no measured barrier or rate that is surely this defect's, so these values are unchecked.", "cell": {"atoms": "Ga60 Zn12 O102", "side_Å": 12.78, "film's_density_g/cm³": 5.2}, "site": "cell 4, site 173, an O that was chosen beside its cell's widest void", "charges": [{"charge": "0", "start": {"it_is": "a triplet O₂ molecule", "bonds": ["O–O at 1.210 Å"], "its_anions": [{"atom": "O", "its_metals_(and_how_many_O_each_has)": "none", "Bader_charge_e": -0.07, "spin": 0.9}, {"atom": "O", "its_metals_(and_how_many_O_each_has)": "none", "Bader_charge_e": -0.07, "spin": 0.89}]}, "other_charges'_lowest_forms,_with_electrons_at_the_conduction_edge": {"−1": {"away_Å": 1.2, "over_this_start,_with_that_move_but_no_barrier_eV": {"r²SCAN": -0.9, "HSE06": -1.22, "DD-PBE0": -1.76, "HISS": -1.68, "HSE06, relaxed": -1.23}}, "−2": {"away_Å": 1.2, "over_this_start,_with_that_move_but_no_barrier_eV": {"r²SCAN": -1.51, "HSE06": -2.07, "DD-PBE0": -3.15, "HISS": -2.97, "HSE06, relaxed": -2.11}}}, "search": "12 relaxations at neighbouring places, 7 NEBs and 10 saddles, some of which may be the same", "hops": [{"hop": "O₂ moves to another place", "its_move_Å": 3.07, "saddles_on_the_way": 1, "film's_change": {"furthest_move": "O by 3.66 Å", "move_over_0.5_Å": "2 O"}, "saddle": {"its_unstable_mode_moves_most": "O", "bonds": ["O–O at 1.216 Å"], "its_anions": [{"atom": "O", "its_metals_(and_how_many_O_each_has)": "none", "Bader_charge_e": -0.06, "spin": 0.92}, {"atom": "O", "its_metals_(and_how_many_O_each_has)": "none", "Bader_charge_e": -0.07, "spin": 0.91}], "atoms_within_3.5_Å_of_the_moving_O_xyz": "O 0.00 0.00 0.00; O 0.77 -0.85 0.39; O 2.13 1.31 -0.20; O -2.43 -0.67 0.29; Ga -1.56 -2.26 0.31; O -0.90 -0.19 -2.72; O 0.76 0.44 2.73; Ga 2.06 1.26 1.64; Zn -2.53 -0.05 -1.55; O 1.93 -1.38 -1.85; O -0.68 -2.66 -1.39; Ga 0.26 -1.62 -2.64; O -0.59 -2.49 1.84; Ga 2.77 0.31 -1.59; Zn 1.31 3.00 -0.49", "imaginary_wavenumber_cm⁻¹": 104}, "end": {"it_is": "a triplet O₂ molecule", "bonds": ["O–O at 1.207 Å"], "its_anions": [{"atom": "O", "its_metals_(and_how_many_O_each_has)": "none", "Bader_charge_e": -0.05, "spin": 0.93}, {"atom": "O", "its_metals_(and_how_many_O_each_has)": "none", "Bader_charge_e": -0.05, "spin": 0.92}]}, "end_over_the_start_eV": {"r²SCAN": 0.12, "HSE06": 0.12, "DD-PBE0": 0.13, "HISS": 0.16, "HSE06, relaxed": 0.12}, "barrier_eV": {"r²SCAN": 0.42, "HSE06": 0.41, "DD-PBE0": 0.42, "HISS": 0.46, "HSE06, relaxed": 0.42}, "barrier's_range_across_methods": {"eV": 0.05, "percent_of_their_mean": 12}, "zero-point_change_eV": -0.01, "rates": {"100 °C": {"prefactor_THz": 2.4, "log10_of_the_rate_per_second": {"r²SCAN": 6.7, "HSE06": 6.9, "DD-PBE0": 6.7, "HISS": 6.2, "HSE06, relaxed": 6.8}, "range_in_decades": 0.7}, "250 °C": {"prefactor_THz": 2.3, "log10_of_the_rate_per_second": {"r²SCAN": 8.3, "HSE06": 8.4, "DD-PBE0": 8.3, "HISS": 7.9, "HSE06, relaxed": 8.4}, "range_in_decades": 0.5}, "400 °C": {"prefactor_THz": 2.2, "log10_of_the_rate_per_second": {"r²SCAN": 9.2, "HSE06": 9.3, "DD-PBE0": 9.2, "HISS": 8.9, "HSE06, relaxed": 9.2}, "range_in_decades": 0.4}}}], "barriers_of_the_other_hops_that_were_found,_in_r²SCAN_at_the_lower_cutoff_eV": [3.18], "notes": ["In r²SCAN, HSE06, DD-PBE0, HISS and relaxed HSE06, another charge's lowest form lies under the top of every hop that was found, so it may sooner change its charge in a film that has free electrons. Doing so in place may take more."]}], "note_on_the_runs": "A run of rough relaxations has up to four, with the time of all and the steps of the longest.", "run_times": ["rough r²SCAN relaxations of a search, in our DFT code, 3 runs (176 atoms): 898 to 1,575 s each on 8 vCPUs (AMD EPYC 9755).", "rough r²SCAN bands, with their saddles and descents, in our DFT code, 7 runs (176 atoms): 745 to 6,445 s each on 8 vCPUs (AMD EPYC 9755, Intel Xeon).", "r²SCAN saddle search and single point, in our DFT code (176 atoms): 1,072 s on 16 vCPUs (Intel Xeon).", "single points in HSE06, DD-PBE0, HISS, with the search for lower states, in our DFT code, 2 runs (176 atoms): 210 to 221 s each on one H100.", "HSE06 saddle search and single point, in our DFT code (176 atoms): 92 s on one H100.", "r²SCAN relaxation and single point, in our DFT code (176 atoms): 582 s on 16 vCPUs (Intel Xeon 6975P-C).", "HSE06 relaxation and single point, in our DFT code (176 atoms): 115 s on one H100.", "the whole cell's rough r²SCAN force constants, by finite differences, in our DFT code, 2 runs (176 atoms): 22,986 to 24,564 s each on 8 vCPUs (Intel Xeon)."]}